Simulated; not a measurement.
{"reaction": "Rh(EtCp) + Si2H6 → Rh(EtCp)(SiH3)2", "what": "Oxidative addition in the gas: the metal inserts into the Si–SiH3 bond of Si2H6.", "abbreviations": {"EtCp": "ethylcyclopentadienyl, C7H9"}, "about": "One reaction of two uncharged molecules in the gas. The first is a precursor for atomic layer or chemical vapour deposition, a fragment of one or the product of its earlier exchanges, and the other a co-reactant, etchant, by-product or radical that it may meet. Such reactions run where doses overlap, and are only analogues of those on a surface. The reaction was listed by rule, so the same pair may react faster in another way, and its molecules may never have been made. Each is taken as a monomer, though some, such as BH3 and many of Al's, dimerise. Formulas show which atoms are joined, and no multiple bonds.", "method": {"program": "PySCF 2.15.1, in Gaussian basis sets with density fitting. Elements beyond Kr have scalar-relativistic core potentials, and lighter ones no relativity.", "search": "The learned potential OrbMol-v2 searched each molecule's shapes, conformers and spins. It sought the path from random guesses with the bonds half made, and by drawing the free molecules together, and followed each saddle down on both sides. Isomers of one complex are taken to interconvert freely.", "structures": "The lowest few forms of each molecule and the lowest path's saddles were relaxed in ωB97X-D3(BJ), in def2-TZVP with def2-SVP on C and H. So were that path's intermediates, and the reactants' complex and the deepest one where the potential binds them by over 34 kJ/mol, in one whole spin. That functional also gave the harmonic vibrations (by finite differences), the dipoles, the Mayer bond orders and the Hirshfeld charges, whose free atoms are spherical, spin-restricted Hartree–Fock ones.", "energies": "Single points on those structures in def2-TZVPD, with no counterpoise correction. ωB97M-V is the main method, and each molecule has the spin that is lowest in it. Open shells are unrestricted, and so is a singlet saddle, pair's complex or molecule with a partly filled d shell, where ωB97X-D3(BJ) finds that lower. Those states were tested for stability only in that functional, from which the others start. The d⁰ molecules of Cr, Ru and Os were tested too, unless a doubt says otherwise, but are taken as open shells only where all four functionals prefer that by 8 kJ/mol or more, since exact exchange favours it. Other singlet molecules are restricted and untested. r²SCAN has no exact exchange, and usually puts barriers too low. Spin–orbit coupling is left out, but for the levels of free O, OH and halogen atoms, which are from separate first-order PBE0 runs in our DFT code.", "thermal_terms": "Ideal gases at 1 bar, of rigid rotors with unscaled harmonic vibrations, each in one conformer. The entropy of modes under about 100 cm⁻¹ is damped by Grimme's formula. All the methods share these terms.", "rates": "Transition-state theory from the free reactants over each saddle, with Eckart's tunnelling. That is in series with their meeting, as hard spheres 5 Å across, and with the products' parting, by detailed balance with such a meeting (or for a single product, with its falling apart at kT/h). They're forward rates, in the limit of high pressure, with any complex in a steady state. An error of 10 kJ/mol changes one eightfold at 300 °C. The shared entropies' error can be tenfold too, and isn't in the spread."}, "known_errors": ["Against measurements on small molecules, ωB97M-V missed three of our five marks. Its reaction enthalpies are off by 7 kJ/mol on average (8%) in 27 cases with no transition metal, which passed, and by 20 (24%) in 14 with one, which missed. Its 16 rates of abstraction are off threefold on average, which passed. Its 12 other rates are off twentyfold, and their changes between like cases by 106%, which missed. The worst are its only two of transition metals: Ti(NMe2)4 with NH3 is ten million times too slow, for no known reason, and Fe(CO)4 with H2, which changes spin, 20,000 times too fast. Its 20 activation energies are off by 7 kJ/mol (42%), which missed. In that order CCSD(T), which lacks that Ti case, is off by 6%, 16%, elevenfold, eightfold and 21%. Four more cases have no calculated rate. Nearly all the rates are of silanes and germanes, and none is of Mo, W, Ru, Rh or Ir, nor of an exchange between centres, a silylation, an addition to an oxo or a transfer of O.", "In 47 random cases with a rate, most of them small, a separate search from other random starts gave one over ten times higher in 1 (2%), by 300,000 times, and over ten times lower in 2.", "DFT refines only the potential's lowest saddle for a stage, unless that fails. "], "molecules": {"Rh(EtCp)": {"spin": "triplet", "other_spins_over_it_kJ_mol": {"singlet, as one determinant that mixes spins (⟨S²⟩ is 1.00 in ωB97M-V), so the pure spin's gap can be twice this": {"ωB97M-V": 26.9, "PW6B95-D3(BJ)": 24.5, "PBE0-D3(BJ)": 25.5, "r²SCAN-D4": 23.7}}, "charges_e": ["Rh +0.23"], "dipole_D": 1.5, "symmetry_number": 1}, "Si2H6": {"spin": "singlet", "reacting_bonds": ["Si–Si 2.33 Å, order 0.95"], "charges_e": ["Si +0.20"], "dipole_D": 0.0, "symmetry_number": 6}, "Rh(EtCp)(SiH3)2": {"spin": "singlet", "reacting_bonds": ["Rh–Si 2.32 Å, order 0.85", "Rh–Si 2.30 Å, order 0.87"], "charges_e": ["Rh +0.23"], "dipole_D": 4.29, "symmetry_number": 1}}, "the_parted_bond_in_the_product": "Si–Si 2.93 Å, order 0.20", "reaction_enthalpy_at_298_K_kJ_mol": {"ωB97M-V": -217.5, "PW6B95-D3(BJ)": -221.1, "PBE0-D3(BJ)": -225.7, "r²SCAN-D4": -257.0, "range": "39.5 kJ/mol, 17% of their mean size", "signs": "agree"}, "of_which_zero_point_kJ_mol": 9.4, "reaction_entropy_at_298_K_J_mol_K": -189.9, "ωB97M-V_reaction_free_energy_at_1_bar_kJ_mol": {"100 °C": -146.4, "200 °C": -127.3, "300 °C": -108.4, "400 °C": -89.6}, "paths": [{"whole_spin": "singlet", "tries": 288, "path": "None was found, which doesn't show that the reaction is slow."}, {"whole_spin": "triplet", "tries": 100, "path": "The lowest found. A lower one may exist.", "stages": [{"no_barrier": "On the potential the free reactants can fall together into the product with no barrier. ωB97X-D3(BJ) single points at 23 places on that approach, from -11 to -167 kJ/mol over those molecules in their lowest spins, show none over 4 kJ/mol, though one between two of them wouldn't show, and that functional and basis tend to bind more than ωB97M-V does."}]}], "rates": {"whole_spin": "triplet", "no_saddle": "The methods enter only by the reaction's free energy, so their agreement says nothing of the rate's error.", "°C": [100, 200, 300, 400], "log10_rate_constant_cm3_per_molecule_and_s": {"hard spheres": [-9.5, -9.4, -9.4, -9.4]}, "ωB97M-V_log10_chance_per_collision": [0.0, 0.0, 0.0, 0.0], "ωB97M-V_limited_at_300_°C_by": "the reactants' meeting, so this is only a ceiling, and the need to line up can make the real rate far lower"}, "doubts": ["A single product has to lose its energy in collisions, so at a reactor's low pressure the rate can be far lower, or the product may fall apart in another way.", "Some of these results are doubtful; see the notes after them."], "notes_on_the_results": {"doubts": ["In ωB97X-D3(BJ) Rh(EtCp)(SiH3)2 has a singlet form at least 65 kJ/mol lower, in which one Si–H bond has parted and a new Si–Si bond has formed, so it may not last.", "The rate is the triplet path's, which the products in their lowest spins can reach only by a change of spin. That crossing wasn't calculated, and can make it far slower, unless they can first form in that spin at little cost."]}, "run_times": ["search over shapes, conformers and spins, with the learned potential OrbMol-v2, 2 runs (8 to 17 atoms): 16 to 110 s each on 4 vCPUs (AMD EPYC, Intel Xeon).", "ωB97X-D3(BJ) relaxations and vibrations, and single points in four functionals, in PySCF, 2 runs (17 to 25 atoms): 2,721 to 4,753 s each on 16 vCPUs (AMD EPYC).", "ωB97X-D3(BJ) relaxations and vibrations, and single points in four functionals, in PySCF (8 atoms): 60 s on 4 vCPUs (AMD EPYC).", "search over shapes, conformers and spins, with the learned potential OrbMol-v2 (25 atoms): 242 s on 16 vCPUs (AMD EPYC).", "search for a reaction's path, with the learned potential OrbMol-v2, 3 runs (25 atoms): 801 to 1,488 s each on 16 vCPUs (AMD EPYC).", "ωB97X-D3(BJ) single points along a path, in PySCF (25 atoms): 6,036 s on 8 vCPUs (AMD EPYC).", "ωB97X-D3(BJ) relaxation of a complex, its vibrations, and single points in four functionals, in PySCF (25 atoms): 9,573 s on 8 vCPUs (Intel Xeon)."]}